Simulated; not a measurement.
{"title": "H dissolved in TaSi₂, between its sites and at its vacancies", "series": ["H in silicides, at vacancies", "H in silicides, between the sites", "Light impurities in TaSi₂, at Si vacancies", "Light impurities in TaSi₂, at Ta vacancies", "Light impurities in TaSi₂, between the sites"], "method": "Plane-wave PAW DFT in VASP 6.6.1, in a neutral periodic cell of the ideal crystal, of fixed size, with no spin–orbit coupling. The supercells have no spin, though PBEsol tested the guest's main structures for a moment. The learned potentials PET-OMat-S 1.0 and PET-MAD-S 1.6 proposed structures and shaped the optimiser's steps, and give none of the values. r²SCAN relaxed them with quicker settings: a coarse 2×2×2 k-mesh, a smearing of 0.2 eV, a cutoff of 400 eV, and softer PAW datasets, some with fewer semicore shells. Those also gave the guest's force constants, by central differences with the host held still. Its final energies are single points at 500 eV, with the recommended or harder datasets, on a 5×4×4 mesh in the coarse mesh's density (Harris's energy), extrapolated from a smearing of 0.1 eV to none. For those each structure was given any symmetry that it had within 0.1 Å, and stretched to those datasets' lattice, which was relaxed at 800 eV. r²SCAN+rVV10, PBEsol and RPBE gave single points at those structures on the coarse mesh, stretched to each one's own lattice (for r²SCAN+rVV10 only to first order, by the pressure), and take r²SCAN's correction for the mesh and its force constants. Each relaxed its own gases and elements.", "search": "Each potential relaxed the guest from starts all over the crystal and within 2.8 Å of each vacancy, and shook the lowest forms. Forms with a neighbour of another element in the vacancy, and the guest at that neighbour's site, were also sought. r²SCAN screened the unlike low ones by single points, and relaxed the likeliest. A lower form can be missed, and the guest meets no other defect or guest. Twenty random cases were searched again, harder and from another seed but with the same potentials. They gave no lower interstitial, and one trap that was 0.04 eV lower. ", "definitions": "A solution energy is that of putting one guest atom in the crystal, in the lowest form found, and is positive where that costs energy. It's static unless it has the zero-point energies, of the guest and the gas alone. At a vacancy the guest may take the empty site or lie beside it, and the removed atom joins its own pure element (diamond-cubic Si; body-centred cubic Ta), so those energies are lower in a crystal that is poor in that element, and the sites are not for one equilibrium. A binding energy is that gained when an interstitial guest meets a vacancy that is already there. A solubility is the guests per host atom in equilibrium with 1 bar of each named gas, for an ideal gas and guests that don't meet. Above about −2 it only says how far the guest's activity must fall for the solution to be dilute, and any compound that the guest forms with the host would cap it. Values at a temperature count the guest's own harmonic vibrations and its equivalent places, but not the host's vibrations, expansion, melting or changes of phase, which can be worth a decade or two. A relaxation volume is the defect's swelling of the crystal at a fixed shape: the rise in the cell's pressure times its volume, over the bulk modulus for an even scaling of the perfect crystal. A free crystal's can differ much where the crystal is anisotropic or its atoms shift under pressure, and a small one even in sign. The strain energy is roughly what the even swelling would release, and hasn't been taken off.", "known_errors": "We found no sound measurement for this sort of guest and host, so these values are unchecked. In tests, a still finer mesh moved solution and binding energies by up to 0.07 eV (6%) in eight cases, harder datasets at 600 eV by up to 0.04 eV (1%) in six, and a self-consistent density moved five solution energies by up to 0.03 eV (1%). Seventeen metals' vacancies were within 3% of a second program's. The fine mesh's own correction can be 0.6 eV (20 to 60%), so the other methods, which borrow it, aren't wholly independent. The cell's size wasn't tested. Relaxation volumes come from the coarse mesh, and were up to 12% off for five interstitials, and probably about 20% for copper's vacancy, though one doubtful test gave 50%.", "host": {"name": "TaSi₂", "structure": "CrSi₂ type", "space_group": "P6_222 (180)", "r²SCAN lattice constants, Å": [4.782, 4.781, 6.559], "r²SCAN bulk modulus, under a uniform stretch with no relaxation, GPa": 198, "supercell": "162 sites, about 13 Å or more from their images", "formation energy, eV per atom": {"r²SCAN": -0.45, "r²SCAN+rVV10": -0.48, "PBEsol": -0.58, "RPBE": -0.45}, "r²SCAN mean Bader charges, e": {"Ta": 0.93, "Si": -0.47}}, "forms": {"as an interstitial": {"solution energy, eV": {"from H₂ gas": {"static": {"r²SCAN": 1.01, "r²SCAN+rVV10": 0.97, "PBEsol": 0.79, "RPBE": 1.09}, "with zero-point energies": {"r²SCAN": 1.07, "r²SCAN+rVV10": 1.04, "PBEsol": 0.86, "RPBE": 1.16}}}, "agreement": "r²SCAN, r²SCAN+rVV10, PBEsol and RPBE put the static solution energy from H₂ gas from 0.79 to 1.09 eV, a spread of 30% of r²SCAN's value.", "log₁₀ of the solubility in this form": {"under H₂": {"100 °C": {"r²SCAN": -17.4, "r²SCAN+rVV10": -17.0, "PBEsol": -14.6, "RPBE": -18.6}, "400 °C": {"r²SCAN": -11.3, "r²SCAN+rVV10": -11.0, "PBEsol": -9.7, "RPBE": -12.0}, "800 °C": {"r²SCAN": -8.4, "r²SCAN+rVV10": -8.3, "PBEsol": -7.5, "RPBE": -8.9}}}, "r²SCAN's lowest form": {"form": "The guest lies 1.72 Å from the nearest site, which is one of Si.", "guest's nearest atoms' distances, Å": {"Si": [1.86, 1.86], "Ta": [1.9, 1.9]}, "guest's Bader charge, e": -0.62, "guest's Bader volume, Å³": 4.2, "quanta of the guest's vibrations, meV": [88, 137, 179], "relaxation volume, Å³": 2.5, "strain energy of the fixed cell, eV": 0.0, "atoms around the guest (x y z from it, Å)": "Si -1.38 -0.50 1.15; Si 1.38 -0.50 -1.15; Ta -1.22 0.97 -1.08; Ta 1.22 0.97 1.08; Si -1.28 -1.78 -1.12; Si 1.28 -1.78 1.12; Si -1.13 2.41 1.10; Si 1.13 2.41 -1.10; Ta 0.00 -1.10 -3.27; Ta 0.00 -1.10 3.27"}}, "at the Si vacancy": {"lone vacancy's formation energy, eV": {"r²SCAN": 1.94, "r²SCAN+rVV10": 2.07, "PBEsol": 2.31, "RPBE": 1.82}, "solution energy, with the making of the vacancy, eV": {"from H₂ gas": {"static": {"r²SCAN": 1.98, "r²SCAN+rVV10": 2.06, "PBEsol": 2.13, "RPBE": 1.99}, "with zero-point energies": {"r²SCAN": 2.02, "r²SCAN+rVV10": 2.09, "PBEsol": 2.17, "RPBE": 2.03}}}, "binding energy, eV": {"static": {"r²SCAN": 0.97, "r²SCAN+rVV10": 0.99, "PBEsol": 0.97, "RPBE": 0.92}, "with zero-point energies": {"r²SCAN": 1.0, "r²SCAN+rVV10": 1.02, "PBEsol": 1.01, "RPBE": 0.95}}, "agreement": "r²SCAN, r²SCAN+rVV10, PBEsol and RPBE put the static binding energy from 0.92 to 0.99 eV, a spread of 7% of r²SCAN's value.", "log₁₀ of the vacancies per host atom that would trap half of the guests": {"100 °C": {"r²SCAN": -14.0, "r²SCAN+rVV10": -14.3, "PBEsol": -14.1, "RPBE": -13.4}, "400 °C": {"r²SCAN": -8.1, "r²SCAN+rVV10": -8.2, "PBEsol": -8.1, "RPBE": -7.7}, "800 °C": {"r²SCAN": -5.3, "r²SCAN+rVV10": -5.4, "PBEsol": -5.4, "RPBE": -5.1}}, "in r²SCAN": {"form": "The guest lies 1.15 Å from the nearest site, which is one of Si. Site with no atom of its own within 0.7 Å: Si (1.1 Å from the guest).", "guest's nearest atoms' distances, Å": {"Ta": [1.93, 1.95], "Si": [2.38, 2.47]}, "guest's Bader charge, e": -0.4, "guest's Bader volume, Å³": 5.2, "quanta of the guest's vibrations, meV": [61, 128, 148], "relaxation volume, Å³": -0.8, "strain energy of the fixed cell, eV": 0.0, "atoms around the guest (x y z from it, Å)": "Ta 0.36 -1.02 1.60; Ta 1.55 1.04 -0.58; Si 1.54 -1.70 -0.61; Si 0.36 1.83 1.61; Si -2.02 0.24 1.52; Si -0.81 2.35 -0.60; Ta -0.86 1.05 -2.83; Si 1.54 -0.38 -2.76; Si 2.74 0.27 1.59; Si -0.90 -1.63 -2.70; Ta -0.83 -3.16 -0.61; Si -2.01 -2.31 1.54; Ta -3.27 1.06 -0.60"}}, "at the Ta vacancy": {"lone vacancy's formation energy, eV": {"r²SCAN": 3.37, "r²SCAN+rVV10": 3.46, "PBEsol": 3.29, "RPBE": 3.0}, "solution energy, with the making of the vacancy, eV": {"from H₂ gas": {"static": {"r²SCAN": 3.81, "r²SCAN+rVV10": 3.86, "PBEsol": 3.55, "RPBE": 3.56}, "with zero-point energies": {"r²SCAN": 3.85, "r²SCAN+rVV10": 3.9, "PBEsol": 3.6, "RPBE": 3.61}}}, "binding energy, eV": {"static": {"r²SCAN": 0.57, "r²SCAN+rVV10": 0.57, "PBEsol": 0.53, "RPBE": 0.53}, "with zero-point energies": {"r²SCAN": 0.59, "r²SCAN+rVV10": 0.59, "PBEsol": 0.55, "RPBE": 0.55}}, "agreement": "r²SCAN, r²SCAN+rVV10, PBEsol and RPBE put the static binding energy from 0.53 to 0.57 eV, a spread of 7% of r²SCAN's value.", "log₁₀ of the vacancies per host atom that would trap half of the guests": {"100 °C": {"r²SCAN": -8.8, "r²SCAN+rVV10": -8.8, "PBEsol": -8.2, "RPBE": -8.3}, "400 °C": {"r²SCAN": -5.2, "r²SCAN+rVV10": -5.3, "PBEsol": -4.9, "RPBE": -5.0}, "800 °C": {"r²SCAN": -3.6, "r²SCAN+rVV10": -3.6, "PBEsol": -3.4, "RPBE": -3.4}}, "in r²SCAN": {"form": "The guest lies 1.69 Å from the nearest site, which is one of Ta. Site with no atom of its own within 0.7 Å: Ta (1.7 Å from the guest).", "guest's nearest atoms' distances, Å": {"Si": [1.77, 1.91], "Ta": [1.87]}, "guest's Bader charge, e": -0.54, "guest's Bader volume, Å³": 5.2, "quanta of the guest's vibrations, meV": [90, 102, 175], "relaxation volume, Å³": -2.4, "strain energy of the fixed cell, eV": 0.0, "atoms around the guest (x y z from it, Å)": "Si -1.10 0.77 1.16; Ta 1.27 -0.73 1.16; Si 0.12 -1.58 -1.07; Si -2.26 0.09 -1.06; Si 1.23 2.02 1.11; Si 2.45 0.10 -1.01; Si -1.04 -2.17 1.18; Si 1.21 0.71 -3.11; Ta -1.09 -0.74 -3.23"}}}, "run_times": ["a perfect crystal, relaxed in r²SCAN in VASP, 4 runs (1 to 9 atoms): 60 to 698 s each on 32 vCPUs (AMD EPYC, Intel Xeon).", "a perfect crystal, relaxed in PBEsol in VASP, 3 runs (1 to 9 atoms): 35 to 310 s each on 32 vCPUs (AMD EPYC, Intel Xeon).", "a perfect crystal, relaxed in RPBE in VASP, 3 runs (1 to 9 atoms): 33 to 345 s each on 32 vCPUs (AMD EPYC, Intel Xeon).", "a perfect crystal, relaxed in r²SCAN+rVV10 in VASP, 3 runs (1 to 9 atoms): 73 to 308 s each on 32 vCPUs (AMD EPYC, Intel Xeon).", "a reference gas, relaxed in r²SCAN in VASP, with its vibrations (2 atoms): 197 s on 16 vCPUs (AMD EPYC).", "a reference gas, relaxed in PBEsol in VASP, with its vibrations (2 atoms): 195 s on 16 vCPUs (AMD EPYC).", "a reference gas, relaxed in RPBE in VASP, with its vibrations (2 atoms): 90 s on 16 vCPUs (AMD EPYC).", "a reference gas, relaxed in r²SCAN+rVV10 in VASP, with its vibrations (2 atoms): 550 s on 16 vCPUs (AMD EPYC).", "single points in r²SCAN and r²SCAN+rVV10 in VASP, with Bader charges by critic2, and r²SCAN's levels on the fine mesh, 11 runs (161 to 163 atoms): 3,279 to 12,084 s each on 32 vCPUs (AMD EPYC, Intel Xeon).", "a PBEsol single point in VASP, on the coarse mesh, 11 runs (161 to 163 atoms): 825 to 1,455 s each on 16 vCPUs (AMD EPYC, Intel Xeon).", "a RPBE single point in VASP, on the coarse mesh, 11 runs (161 to 163 atoms): 1,057 to 1,467 s each on 16 vCPUs (AMD EPYC, Intel Xeon).", "a search for forms and paths with the learned potential PET-OMat-S 1.0, which only proposes structures (163 atoms): 1,137 s on 8 vCPUs (AMD EPYC).", "a search for forms and paths with the learned potential PET-MAD-S 1.6, which only proposes structures (163 atoms): 1,351 s on 8 vCPUs (AMD EPYC).", "the choice of the next runs, with any further paths from the learned potential PET-OMat-S 1.0, 8 runs: 2 to 55 s each on 4 vCPUs (AMD EPYC, Intel Xeon).", "a r²SCAN single point in VASP, to screen a proposed structure, 37 runs (161 to 163 atoms): 647 to 1,647 s each on 16 vCPUs (AMD EPYC, Intel Xeon).", "a r²SCAN relaxation in VASP, with the guest's force constants, 5 runs (162 to 163 atoms): 1,914 to 4,137 s each on 32 vCPUs (AMD EPYC, Intel Xeon).", "a r²SCAN search for a saddle in VASP, with the guest's force constants and a descent to its ends, 6 runs (163 atoms): 4,759 to 13,046 s each on 32 vCPUs (AMD EPYC, Intel Xeon).", "a r²SCAN search for a saddle in VASP, from an elastic band, with the guest's force constants and a descent to its ends (163 atoms): 10,915 s on 32 vCPUs (AMD EPYC).", "PBEsol single points in VASP, with and without spin, 4 runs (162 to 163 atoms): 2,972 to 3,246 s each on 16 vCPUs (AMD EPYC, Intel Xeon).", "a search for single sites' forms with the learned potential PET-MAD-S 1.6, which only proposes structures, 2 runs (161 atoms): 593 to 690 s each on 4 vCPUs (AMD EPYC).", "a search for single sites' forms with the learned potential PET-OMat-S 1.0, which only proposes structures, 2 runs (161 atoms): 375 to 450 s each on 4 vCPUs (AMD EPYC).", "a r²SCAN relaxation in VASP, 2 runs (161 atoms): 1,169 to 3,046 s each on 32 vCPUs (AMD EPYC).", "a search for the guest's forms at a vacancy with the learned potential PET-OMat-S 1.0, which only proposes structures, 4 runs (162 atoms): 208 to 390 s each on 8 vCPUs (AMD EPYC, Intel Xeon).", "a search for the guest's forms at a vacancy with the learned potential PET-MAD-S 1.6, which only proposes structures, 2 runs (162 atoms): 301 to 401 s each on 8 vCPUs (AMD EPYC)."]}